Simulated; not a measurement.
{"material": "Fm-3m Mg₂Ge(111) on P6₃/m Si₃N₄(0001)", "family": "junctions of semiconductors and insulators", "design": {"substrate": "Si3N4", "film": "Mg2Ge", "fit": 1}, "method": "One abrupt interface between two stoichiometric slabs in vacuum, at 0 K, with the film strained to the substrate. Indices are on the axes of each space group's standard setting. Each crystal was relaxed beforehand in r²SCAN+rVV10 in VASP. The learned potential PET-MAD ranked its faces and endings, and with D3 chose the arrangement, and but for magnetic metals and some other magnets set the film's thinning and inner displacements and each slab's far face, which DFT holds as they are. r²SCAN+rVV10 in our DFT code (PAW, 480 eV, dipole correction) relaxed up to 6 Å on each side of the interface, and the same atoms of each slab alone, for up to three pairs of endings. The values are those of the pair with the highest work of separation less the cost of its two cuts, which is the potential's less what the bare slabs gain in DFT. Band edges are those of the unstrained bulk crystals in HSE06, plus any spin–orbit shift from r²SCAN in VASP, lined up by the atoms' potentials in each slab's middle, and followed to the interface along any field there.", "check_against_measurements": {"summary": "The valence offsets were compared with published measurements on 103 pairs, whatever face was measured, and the conduction offsets on 40, many of them derived from measured gaps. They were 0.91 and 0.93 eV off (root mean square). Half of the valence offsets were within 0.38 eV, but 19 missed by over 1 eV, and the worst by 3.9 eV. Sorted afterwards, those with a face that is said to be made neutral by a partly filled plane, or with a warning of a field, did no better than predicting no change, and those with a gap of over 6 eV were about 1.2 eV off. The work and the dipole are unchecked. About a fifth of the library was added after this comparison: most of its magnets, ordered alloys and semimetals, every crystal of over 24 atoms, and those with Pr, Nd or a noble gas.", "properties": {"valence offset": {"bar": "missed, with a mean error in a change of 0.92 eV, against a bar of 0.35 and 1.76 for predicting no change", "least_change_taken_as_resolved": "0.95 eV"}, "conduction offset": {"bar": "missed, with a mean error in a change of 0.70 eV, against a bar of 0.35 and 1.42 for predicting no change", "least_change_taken_as_resolved": "0.95 eV"}}}, "known_limit": "Our DFT code often warns that a k-mesh, which is shifted off Γ, lacks the crystal's symmetry. For 107 bulk crystals with that warning, the HSE06 gaps were within 0.1 eV of VASP's. Its effect on the slabs is untested.", "warnings": ["Nothing tests how far the two crystals would react in time, or whether this interface could be grown. Other faces, endings or oxygen contents can give very different values."], "substrate": {"formula": "Si3N4", "space_group": "P6_3/m", "lattice_lengths_A": [7.597, 7.597, 2.903], "face": "(0001)", "cells_in_the_ending": 1, "outer_planes_before_relaxing": "Si₃N₄, Si₃N₄ at 1.5 Å, Si₃N₄ at 2.9 Å", "on_the_relaxed_bare_face": "each element's outermost atom lies at a depth of 0.0 Å for N and 0.5 Å for Si", "hse06_gap_eV": 5.79, "r2scan_rvv10_gap_without_spin_orbit_coupling_eV": 4.97, "spin_orbit_coupling_included": false, "bare_ionisation_energy_eV": 6.82, "bare_electron_affinity_eV": 1.03}, "film": {"formula": "Mg2Ge", "space_group": "Fm-3m", "lattice_lengths_A": [6.343, 6.343, 6.343], "face": "(111)", "cells_in_the_ending": 1, "outer_planes_before_relaxing": "Mg, Ge at 0.9 Å, Mg at 1.8 Å", "on_the_relaxed_bare_face": "each element's outermost atom lies at a depth of 0.0 Å for Mg and 0.7 Å for Ge", "note": "The lattice lengths are the unstrained crystal's, and the bare levels the strained film's.", "hse06_gap_eV": 0.42, "r2scan_rvv10_gap_without_spin_orbit_coupling_eV": 0.39, "spin_orbit_coupling_included": true, "bare_ionisation_energy_eV": 3.09, "bare_electron_affinity_eV": 2.67}, "fit": "3 cells of Mg₂Ge(111) on 1 of Si₃N₄(0001), with [11-2] along [11-20], in 50.0 Å² and 154 atoms; the film is strained by −2.2% and −2.2% in the plane and +1.2% along its normal", "values": {"valence_offset_eV": 1.82, "conduction_offset_eV": -3.55, "work_of_separation_J_per_m2": 2.54, "shortest_distance_across_A": 2.16, "interface_dipole_eV": -1.91, "alignment": "straddling (type I), with the lower conduction edge in Mg₂Ge and the higher valence edge in Mg₂Ge"}, "standard_errors": {}, "definitions": {"valence_offset_eV": "The film's valence edge less the substrate's.", "conduction_offset_eV": "The film's conduction edge less the substrate's.", "work_of_separation_J_per_m2": "The energy to part the interface into two relaxed slabs, with the film still strained.", "shortest_distance_across_A": "The shortest distance between an atom of the substrate and one of the film.", "interface_dipole_eV": "How far joining raises the film's levels against the substrate's, from where a common vacuum level puts them."}, "search": ["the learned potential PET-MAD, with D3's dispersion, relaxed 32 placings, and has a work of separation of 2.50 J/m² for this one", "Si₃N₄ ends, before relaxing and in one cell of its face, in Si₃N₄, Si₃N₄ at 1.5 Å, Si₃N₄ at 2.9 Å", "Mg₂Ge ends, before relaxing and in one cell of its face, in Mg, Ge at 0.9 Å, Mg at 1.8 Å"], "other_endings": [], "bonding": "shortest distance across 2.16 Å (Mg–N, the film's atom first); contacts within 1.17 times their covalent radii and 0.7 Å of both atoms' shortest: Mg–N 10.0 per nm² at 2.16–2.21 Å, Ge–Si 6.0 per nm² at 2.46 Å, Mg–Si 6.0 per nm² at 2.76 Å", "structure": {"cell_A": [[7.597, 0.0, 0.0], [-3.799, 6.579, 0.0], [0.0, 0.0, 56.0]], "symbols": "Si Si Si N N N N Si Si Si N N N N Si Si Si N N N N Si Si Si N N N N Si Si Si N N N N Si Si Si N N N N Si Si Si N N N N Si Si Si N N N N Si Si Si N N N N Si Si Si N N N N Si Si Si N N N N Si Si Si N N N N Si Si Si N N N N Mg Ge Mg Mg Ge Mg Mg Ge Mg Mg Ge Mg Mg Ge Mg Mg Ge Mg Mg Ge Mg Mg Ge Mg Mg Ge Mg Mg Ge Mg Mg Ge Mg Mg Ge Mg Mg Ge Mg Mg Ge Mg Mg Ge Mg Mg Ge Mg Mg Ge Mg Mg Ge Mg Mg Ge Mg Mg Ge Mg Mg Ge Mg", "substrate_atoms": 91, "positions_from_the_learned_potential_A": [[0.04, 2.71, 7.07], [-1.48, 5.19, 7.08], [1.43, 5.27, 7.07], [-0.0, 4.39, 6.61], [1.41, 1.93, 6.81], [4.76, 4.4, 6.81], [5.22, 0.26, 6.8], [3.98, 3.91, 8.21], [5.19, 1.18, 8.21], [2.23, 1.5, 8.21], [3.8, 2.19, 8.26], [2.34, 4.55, 8.31], [-1.04, 2.27, 8.3], [-1.32, 6.34, 8.31], [-0.19, 2.65, 9.78], [-1.41, 5.41, 9.78], [1.59, 5.1, 9.78], [-0.0, 4.39, 9.73], [1.38, 1.91, 9.73], [4.76, 4.43, 9.73], [5.25, 0.24, 9.73], [4.01, 3.91, 11.19], [5.18, 1.16, 11.19], [2.21, 1.52, 11.19], [3.8, 2.19, 11.19], [2.42, 4.6, 11.2], [-1.02, 2.19, 11.2], [-1.39, 6.37, 11.2], [-0.22, 2.67, 12.65], [-1.38, 5.43, 12.65], [1.59, 5.06, 12.65], [-0.0, 4.39, 12.65], [1.37, 1.97, 12.65], [4.82, 4.41, 12.65], [5.2, 0.2, 12.65], [4.01, 3.91, 14.1], [5.18, 1.15, 14.1], [2.21, 1.52, 14.1], [3.8, 2.19, 14.1], [2.43, 4.61, 14.1], [-1.02, 2.17, 14.1], [-1.41, 6.38, 14.1], [-0.22, 2.67, 15.55], [-1.38, 5.43, 15.55], [1.59, 5.06, 15.55], [-0.0, 4.39, 15.55], [1.37, 1.97, 15.55], [4.82, 4.41, 15.55], [5.2, 0.2, 15.55], [4.01, 3.91, 17.0], [5.18, 1.15, 17.0], [2.21, 1.52, 17.0], [3.8, 2.19, 17.0], [2.43, 4.61, 17.0], [-1.02, 2.17, 17.0], [-1.41, 6.38, 17.0], [-0.22, 2.67, 18.45], [-1.38, 5.43, 18.45], [1.59, 5.06, 18.45], [-0.0, 4.39, 18.45], [1.37, 1.97, 18.45], [4.82, 4.41, 18.45], [5.2, 0.2, 18.45], [4.01, 3.91, 19.9], [5.18, 1.15, 19.9], [2.21, 1.52, 19.9], [3.8, 2.19, 19.97], [2.43, 4.61, 19.89], [-1.02, 2.18, 19.89], [-1.4, 6.38, 19.89], [-0.22, 2.68, 21.34], [-1.37, 5.43, 21.34], [1.59, 5.05, 21.34], [0.0, 4.39, 21.34], [1.36, 1.94, 21.35], [4.8, 4.43, 21.35], [5.23, 0.21, 21.35], [4.03, 3.96, 22.84], [5.22, 1.11, 22.84], [2.15, 1.51, 22.84], [3.8, 2.19, 23.12], [2.37, 4.45, 22.75], [-1.13, 2.3, 22.75], [-1.24, 6.41, 22.75], [-0.26, 2.66, 24.21], [-1.36, 5.48, 24.21], [1.63, 5.02, 24.21], [0.0, 4.39, 24.32], [1.14, 1.73, 24.19], [4.73, 4.72, 24.19], [5.53, 0.12, 24.18], [5.06, 4.38, 49.39], [-1.27, 6.57, 48.63], [3.8, 6.57, 47.62], [-1.27, 6.57, 45.82], [3.8, 6.58, 44.86], [5.06, 4.38, 43.95], [3.8, 6.58, 42.11], [5.06, 4.38, 41.18], [-1.27, 6.58, 40.24], [5.06, 4.38, 38.41], [-1.27, 6.58, 37.47], [3.8, 6.58, 36.54], [-1.27, 6.58, 34.7], [3.8, 6.58, 33.76], [5.06, 4.38, 32.83], [3.8, 6.58, 30.99], [5.04, 4.38, 30.06], [-1.23, 6.52, 29.16], [4.91, 4.46, 27.26], [2.6, 0.0, 26.43], [3.8, 6.58, 24.95], [1.26, 6.57, 49.39], [6.33, 2.19, 48.63], [3.8, 2.19, 47.62], [6.33, 2.19, 45.82], [3.8, 2.19, 44.86], [1.27, 6.58, 43.95], [3.8, 2.19, 42.11], [1.27, 6.58, 41.18], [6.33, 2.19, 40.24], [1.26, 6.58, 38.41], [6.33, 2.19, 37.47], [3.8, 2.19, 36.54], [6.33, 2.19, 34.7], [3.8, 2.19, 33.76], [1.27, 6.58, 32.83], [3.8, 2.19, 30.99], [5.08, 0.02, 30.06], [-1.24, 2.25, 29.16], [5.22, 0.1, 27.26], [6.3, 2.24, 26.44], [3.81, 2.19, 25.29], [1.26, 2.19, 49.39], [2.53, 4.38, 48.63], [-0.0, 4.38, 47.62], [2.53, 4.38, 45.82], [-0.0, 4.38, 44.86], [1.27, 2.19, 43.95], [-0.0, 4.38, 42.11], [1.27, 2.19, 41.18], [2.53, 4.38, 40.24], [1.26, 2.19, 38.41], [2.53, 4.38, 37.47], [-0.0, 4.38, 36.54], [2.53, 4.38, 34.7], [-0.0, 4.38, 33.76], [1.27, 2.19, 32.83], [-0.0, 4.38, 30.99], [1.28, 2.17, 30.06], [2.47, 4.38, 29.15], [1.29, 2.01, 27.26], [2.51, 4.33, 26.43], [0.01, 4.38, 26.52]], "relaxed_positions_A": [[0.04, 2.71, 7.07], [-1.48, 5.19, 7.08], [1.43, 5.27, 7.07], [-0.0, 4.39, 6.61], [1.41, 1.93, 6.81], [4.76, 4.4, 6.81], [5.22, 0.26, 6.8], [3.98, 3.91, 8.21], [5.19, 1.18, 8.21], [2.23, 1.5, 8.21], [3.8, 2.19, 8.26], [2.34, 4.55, 8.31], [-1.04, 2.27, 8.3], [-1.32, 6.34, 8.31], [-0.19, 2.65, 9.78], [-1.41, 5.41, 9.78], [1.59, 5.1, 9.78], [-0.0, 4.39, 9.73], [1.38, 1.91, 9.73], [4.76, 4.43, 9.73], [5.25, 0.24, 9.73], [4.01, 3.91, 11.19], [5.18, 1.16, 11.19], [2.21, 1.52, 11.19], [3.8, 2.19, 11.19], [2.42, 4.6, 11.2], [-1.02, 2.19, 11.2], [-1.39, 6.37, 11.2], [-0.22, 2.67, 12.65], [-1.38, 5.43, 12.65], [1.59, 5.06, 12.65], [0.0, 4.39, 12.65], [1.37, 1.97, 12.65], [4.82, 4.41, 12.65], [5.2, 0.2, 12.65], [4.01, 3.91, 14.1], [5.18, 1.15, 14.1], [2.21, 1.52, 14.1], [3.8, 2.19, 14.1], [2.43, 4.61, 14.1], [-1.02, 2.17, 14.1], [-1.41, 6.38, 14.1], [-0.22, 2.67, 15.55], [-1.38, 5.43, 15.55], [1.59, 5.06, 15.55], [0.0, 4.39, 15.55], [1.37, 1.97, 15.55], [4.82, 4.41, 15.55], [5.2, 0.2, 15.55], [4.01, 3.91, 17.0], [5.18, 1.15, 17.0], [2.21, 1.52, 17.0], [3.8, 2.19, 17.0], [2.43, 4.61, 17.0], [-1.02, 2.17, 17.0], [-1.41, 6.38, 17.0], [-0.22, 2.67, 18.45], [-1.38, 5.43, 18.45], [1.59, 5.06, 18.45], [0.0, 4.39, 18.45], [1.37, 1.97, 18.45], [4.82, 4.41, 18.45], [5.2, 0.2, 18.45], [4.01, 3.91, 19.91], [5.18, 1.15, 19.91], [2.2, 1.51, 19.91], [3.8, 2.19, 19.96], [2.42, 4.61, 19.9], [-1.02, 2.18, 19.9], [-1.4, 6.37, 19.9], [-0.22, 2.68, 21.35], [-1.37, 5.43, 21.35], [1.59, 5.05, 21.35], [0.0, 4.39, 21.35], [1.36, 1.95, 21.36], [4.8, 4.42, 21.36], [5.23, 0.21, 21.36], [4.03, 3.96, 22.85], [5.22, 1.1, 22.85], [2.15, 1.51, 22.85], [3.8, 2.19, 23.12], [2.38, 4.46, 22.77], [-1.12, 2.29, 22.77], [-1.25, 6.41, 22.77], [-0.27, 2.66, 24.24], [-1.36, 5.48, 24.24], [1.63, 5.02, 24.24], [0.0, 4.39, 24.36], [1.15, 1.74, 24.2], [4.74, 4.72, 24.2], [5.52, 0.12, 24.2], [5.06, 4.38, 49.42], [-1.27, 6.57, 48.66], [3.8, 6.57, 47.65], [-1.26, 6.58, 45.85], [3.8, 6.58, 44.89], [5.07, 4.38, 43.97], [3.8, 6.58, 42.14], [5.07, 4.38, 41.2], [-1.26, 6.58, 40.27], [5.07, 4.38, 38.43], [-1.26, 6.58, 37.5], [3.8, 6.58, 36.56], [-1.27, 6.58, 34.73], [3.8, 6.58, 33.79], [5.07, 4.38, 32.86], [3.8, 6.58, 31.02], [5.04, 4.38, 30.08], [-1.23, 6.53, 29.16], [4.9, 4.47, 27.27], [2.6, 0.02, 26.43], [3.8, 6.58, 24.94], [1.26, 6.58, 49.42], [6.33, 2.19, 48.66], [3.8, 2.19, 47.65], [6.33, 2.19, 45.85], [3.8, 2.19, 44.89], [1.27, 6.58, 43.97], [3.8, 2.19, 42.14], [1.27, 6.58, 41.2], [6.33, 2.19, 40.27], [1.27, 6.58, 38.43], [6.33, 2.19, 37.5], [3.8, 2.19, 36.56], [6.33, 2.19, 34.73], [3.8, 2.19, 33.79], [1.27, 6.58, 32.86], [3.8, 2.19, 31.02], [5.08, 0.02, 30.08], [-1.24, 2.25, 29.16], [5.23, 0.09, 27.27], [6.29, 2.24, 26.43], [3.8, 2.19, 25.29], [1.26, 2.19, 49.42], [2.53, 4.38, 48.66], [0.0, 4.38, 47.65], [2.53, 4.38, 45.85], [0.0, 4.38, 44.89], [1.27, 2.19, 43.97], [0.0, 4.38, 42.14], [1.27, 2.19, 41.2], [2.53, 4.38, 40.27], [1.27, 2.19, 38.43], [2.53, 4.38, 37.5], [0.0, 4.38, 36.56], [2.53, 4.38, 34.73], [0.0, 4.38, 33.79], [1.27, 2.19, 32.86], [0.0, 4.38, 31.02], [1.28, 2.17, 30.08], [2.47, 4.38, 29.16], [1.27, 2.01, 27.27], [2.52, 4.32, 26.42], [0.0, 4.38, 26.54]], "largest_force_eV_per_A": 0.036}, "run_times": ["structure search with the learned potential PET-MAD and D3 (154 atoms): 563 s on 16 vCPUs (AMD EPYC).", "r²SCAN+rVV10 potentials and edges of a bulk crystal in our DFT code, 2 runs (3 to 14 atoms): 4 to 7 s each on 16 vCPUs (AMD EPYC).", "HSE06 band edges of a bulk crystal in our DFT code, 2 runs (3 to 14 atoms): 9 to 12 s each on 16 vCPUs (AMD EPYC).", "r²SCAN+rVV10 relaxation of a slab in our DFT code, 3 runs (63 to 154 atoms): 70 to 821 s each on 16 vCPUs (AMD EPYC, Intel Xeon).", "r²SCAN+rVV10 single point of a slab in our DFT code, 3 runs (63 to 154 atoms): 31 to 343 s each on 16 vCPUs (AMD EPYC, Intel Xeon)."]}